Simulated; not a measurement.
{"formula": "Rb2Hf6O13", "space_group": "C2/m", "property": "Bader charges", "method": {"name": "r²SCAN, with Bader's analysis of the density", "program": "our DFT code", "known_error": "In our tests on over 100 crystals, our DFT code's and VASP's mean charges of an element differed by 0.01 e in the median, and by about 0.3 e at most, in perchlorates, where our DFT code's match a calculation with all the electrons."}, "notes": ["Sites are numbered by element in the order of the structure's list, and are given only where an element's atoms differ by 0.05 e or more.", "A Bader charge is not an oxidation state: in a salt it's usually smaller, and in an alloy it also counts how the atoms share the space.", "Our own script averages the atoms' charges, and gives any maximum of the density on a bond between two like atoms of a non-metal or metalloid to those atoms.", "The values leave out spin–orbit coupling.", "The remaining notes are on the crystal's structure and ground state.", "The gap in r²SCAN is typically 20 to 30% too narrow, by our tests."], "structure": {"cell": {"a": 16.953, "b": 3.996, "c": 9.759, "beta": 99.25}, "sites": [["Rb", "4i", 0.4562, 0, 0.252], ["Hf", "4i", 0.1129, 0, 0.0934], ["Hf", "4i", 0.1714, 0, 0.4349], ["Hf", "4i", 0.2322, 0, 0.7773], ["O", "2a", 0, 0, 0], ["O", "4i", 0.0784, 0, 0.2903], ["O", "4i", 0.1382, 0, 0.6188], ["O", "4i", 0.165, 0, 0.9182], ["O", "4i", 0.2363, 0, 0.2436], ["O", "4i", 0.2934, 0, 0.5724], ["O", "4i", 0.3548, 0, 0.8823]], "relaxed_in": "r²SCAN", "starting_structure": "a guess, made by putting other elements into another crystal's structure, and relaxing or resizing it with learned potentials"}, "values": {"mean_charges_e": {"Rb": 0.87, "Hf": 2.68, "O": -1.37}, "charges_of_unlike_sites_e": {"Hf1": 2.71, "Hf2": 2.66, "Hf3": 2.67, "O1": -1.35, "O2": -1.35, "O3": -1.34, "O4": -1.33, "O5": -1.41, "O6": -1.41, "O7": -1.38}, "mean_basin_volumes_Å3": {"Rb": 25.7, "Hf": 10.5, "O": 15.8}}, "ground_state": {"method": "r²SCAN", "program": "our DFT code", "energy_above_hull_meV_per_atom": 11, "magnetic_order": "none"}, "run_times": {"this_property": ["Our DFT code, r²SCAN single point with Bader charges (21 atoms, 120 k-points): 19 s on 16 vCPUs (Intel Xeon)."]}}